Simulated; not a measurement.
{"material": "Pmmn CuTe(001) on F-43m BN(110)", "family": "metals on semiconductors and insulators", "design": {"substrate": "BN F-43m", "film": "CuTe", "fit": 1}, "method": "One abrupt interface between two stoichiometric slabs in vacuum, at 0 K, with the film strained to the substrate. Indices are on the axes of each space group's standard setting. Each crystal was relaxed beforehand in r²SCAN+rVV10 in VASP. The learned potential PET-MAD ranked its faces and endings, and with D3 chose the arrangement, and but for magnetic metals and some other magnets set the film's thinning and inner displacements and each slab's far face, which DFT holds as they are. r²SCAN+rVV10 in our DFT code (PAW, 480 eV, dipole correction) relaxed up to 6 Å on each side of the interface, and the same atoms of each slab alone, for up to three pairs of endings. The values are those of the pair with the highest work of separation less the cost of its two cuts, which is the potential's less what the bare slabs gain in DFT. Band edges are those of the unstrained bulk crystals in HSE06, plus any spin–orbit shift from r²SCAN in VASP, lined up by the atoms' potentials in each slab's middle, and followed to the interface along any field there.", "check_against_measurements": {"summary": "The barriers were compared with published measurements on 249 pairs, whatever face was measured and with a pair's two barriers related by its measured gap, and were 0.45 eV off for electrons and 0.53 for holes (root mean square), with the largest misses on wide gaps. Their differences between two substrates under one metal beat predicting none, though for electrons only narrowly without the gaps of over 5 eV, but those between two metals on one substrate didn't: they were 0.44 eV off against 0.38, though 70% of those measured at 0.2 eV or more had the right sign. The works were compared with those of 62 pairs, mostly from liquid drops on ceramics or glass and then raised by 28% (the median by which the solid metals' calculated surface energies exceed their liquids' measured surface tensions), and were 0.76 J/m² too high on average, most of all on nitrides, SiC and diamond, and their differences were worse than predicting none (1.04 against 0.54 J/m²). The dipole is unchecked. Where two metals' barriers were calculated to differ by 0.65 eV or more, the measured difference was typically a third of that, so a ranking of metals is the calculation's, and may not hold in real contacts. The 25 electron barriers that were calculated at 0.6 eV or less, with 1.5 eV or more for holes, were 0.5 eV too low on average. About a fifth of the library was added after this comparison: most of its magnets, ordered alloys and semimetals, every crystal of over 24 atoms, and those with Pr, Nd or a noble gas. Eleven electron barriers with those metals, seven of them Cr's, were then 0.77 eV off, or 0.43 without Cr on BN, which was 2.2 eV too low. Three more were stopped unfinished.", "properties": {"electron barrier": {"bar": "missed, with an error in a change of substrate of 0.63 eV, against a bar of 0.40 and 1.31 for predicting no change", "least_change_taken_as_resolved": "0.65 eV"}, "hole barrier": {"bar": "missed, with an error in a change of substrate of 0.80 eV, against a bar of 0.40 and 1.71 for predicting no change", "least_change_taken_as_resolved": "0.8 eV"}}, "failed": {"a barrier's change between two metals on one substrate": "an error of 0.44 eV, against a bar of 0.40 and 0.38 for predicting no change", "work of separation": "an error in a change of 1.04 J/m², against a bar of 0.45 and 0.54 for predicting no change"}}, "warnings": ["Nothing tests how far the two crystals would react in time, or whether this interface could be grown. Other faces, endings or oxygen contents can give very different values."], "caution": "Some of these results are doubtful; see the notes after them.", "substrate": {"formula": "BN", "space_group": "F-43m", "lattice_lengths_A": [3.611, 3.611, 3.611], "face": "(110)", "cells_in_the_ending": 1, "outer_planes_before_relaxing": "BN, BN at 1.3 Å, BN at 2.6 Å", "on_the_relaxed_bare_face": "each element's outermost atom lies at a depth of 0.0 Å for N and 0.2 Å for B", "hse06_gap_eV": 5.79, "r2scan_rvv10_gap_without_spin_orbit_coupling_eV": 4.96, "spin_orbit_coupling_included": false, "bare_ionisation_energy_eV": 7.95, "bare_electron_affinity_eV": 2.16}, "film": {"formula": "CuTe", "space_group": "Pmmn", "lattice_lengths_A": [3.195, 3.984, 7.101], "face": "(001)", "cells_in_the_ending": 1, "outer_planes_before_relaxing": "Te, Cu at 1.7 Å, Cu at 2.2 Å", "on_the_relaxed_bare_face": "each element's outermost atom lies at a depth of 0.0 Å for Te and 1.6 Å for Cu", "note": "The lattice lengths are the unstrained crystal's, and the bare levels the strained film's.", "bare_work_function_eV": 4.78}, "fit": "7 cells of CuTe(001) on 10 of BN(110), with [2-10] along [1-1-4], in 92.2 Å² and 276 atoms; the film is strained by +2.9% and +0.6% in the plane and −2.1% along its normal", "values": {"electron_barrier_eV": 2.69, "hole_barrier_eV": 3.11, "work_of_separation_J_per_m2": 0.31, "shortest_distance_across_A": 3.53, "interface_dipole_eV": -0.06}, "standard_errors": {}, "definitions": {"electron_barrier_eV": "The substrate's conduction edge less the Fermi level.", "hole_barrier_eV": "The Fermi level less the substrate's valence edge.", "work_of_separation_J_per_m2": "The energy to part the interface into two relaxed slabs, with the film still strained.", "shortest_distance_across_A": "The shortest distance between an atom of the substrate and one of the film.", "interface_dipole_eV": "How far joining raises the film's levels against the substrate's, from where a common vacuum level puts them."}, "search": ["the learned potential PET-MAD, with D3's dispersion, relaxed 32 placings, and has a work of separation of 0.31 J/m² for this one", "BN ends, before relaxing and in one cell of its face, in BN, BN at 1.3 Å, BN at 2.6 Å", "CuTe ends, before relaxing and in one cell of its face, in Te, Cu at 1.7 Å, Cu at 2.2 Å"], "other_endings": [], "bonding": "shortest distance across 3.53 Å (Te–B, the film's atom first); contacts within 1.17 times their covalent radii and 0.7 Å of both atoms' shortest: none", "structure": {"cell_A": [[2.553, 7.221, 0.0], [-10.212, 7.221, 0.0], [0.0, 0.0, 40.32]], "symbols": "B N B N B N B N B N B N B N B N B N B N B N B N B N B N B N B N B N B N B N B N B N B N B N B N B N B N B N B N B N B N B N B N B N B N B N B N B N B N B N B N B N B N B N B N B N B N B N B N B N B N B N B N B N B N B N B N B N B N B N B N B N B N B N B N B N B N B N B N B N B N B N B N B N B N B N B N B N B N B N B N B N B N B N B N B N B N B N B N B N B N B N B N B N B N B N B N B N B N B N B N B N B N B N B N B N B N B N B N B N B N Te Cu Cu Te Te Cu Cu Te Te Cu Cu Te Te Cu Cu Te Te Cu Cu Te Te Cu Cu Te Te Cu Cu Te Te Cu Cu Te Te Cu Cu Te Te Cu Cu Te Te Cu Cu Te Te Cu Cu Te Te Cu Cu Te Te Cu Cu Te", "substrate_atoms": 220, "positions_from_the_learned_potential_A": [[-7.66, 10.64, 7.16], [-6.38, 9.99, 6.94], [-6.38, 9.02, 8.17], [-7.66, 8.14, 8.18], [-7.66, 7.22, 9.51], [-6.38, 9.93, 9.49], [-6.38, 9.03, 10.76], [-7.66, 8.12, 10.76], [-7.66, 10.83, 12.04], [-6.38, 9.93, 12.04], [-6.38, 9.03, 13.31], [-7.66, 8.12, 13.31], [-7.66, 7.22, 14.59], [-6.38, 9.93, 14.59], [-6.38, 9.03, 15.86], [-7.66, 8.12, 15.86], [-7.66, 7.22, 17.11], [-6.38, 9.93, 17.14], [-6.38, 9.02, 18.45], [-7.66, 8.15, 18.44], [-7.66, 7.04, 19.46], [-6.38, 9.99, 19.68], [-7.66, 14.25, 7.16], [-8.94, 6.38, 6.94], [-6.38, 12.63, 8.17], [-7.66, 11.76, 8.18], [-7.66, 10.83, 9.51], [-6.38, 13.54, 9.49], [-6.38, 12.64, 10.76], [-7.66, 11.73, 10.76], [-10.21, 7.22, 12.04], [-6.38, 13.54, 12.04], [-6.38, 12.64, 13.31], [-7.66, 11.73, 13.31], [-7.66, 10.83, 14.59], [-8.94, 6.32, 14.59], [-6.38, 12.64, 15.86], [-7.66, 11.73, 15.86], [-7.66, 10.83, 17.12], [-6.38, 13.54, 17.14], [-6.38, 12.63, 18.45], [-7.66, 11.76, 18.44], [-7.66, 10.65, 19.46], [-8.94, 6.38, 19.68], [-5.11, 7.03, 7.16], [-3.83, 6.38, 6.94], [-3.83, 5.41, 8.17], [-5.11, 4.53, 8.18], [-2.55, 10.83, 9.51], [-3.83, 6.32, 9.49], [-3.83, 5.42, 10.76], [-5.11, 4.51, 10.76], [-5.11, 7.22, 12.04], [-3.83, 6.32, 12.04], [-3.83, 5.42, 13.31], [-5.11, 4.51, 13.31], [-5.11, 3.61, 14.59], [-3.83, 6.32, 14.59], [-3.83, 5.42, 15.86], [-5.11, 4.51, 15.86], [-2.55, 10.83, 17.12], [-3.83, 6.32, 17.13], [-3.84, 5.41, 18.45], [-5.11, 4.54, 18.44], [-2.56, 10.65, 19.47], [-3.83, 6.38, 19.69], [-5.11, 10.64, 7.16], [-3.83, 9.99, 6.94], [-3.83, 9.02, 8.17], [-5.11, 8.14, 8.18], [-5.11, 7.22, 9.51], [-3.83, 9.93, 9.49], [-3.83, 9.03, 10.76], [-5.11, 8.12, 10.76], [-5.11, 10.83, 12.04], [-3.83, 9.93, 12.04], [-3.83, 9.03, 13.31], [-5.11, 8.12, 13.31], [-5.11, 7.22, 14.59], [-3.83, 9.93, 14.59], [-3.83, 9.03, 15.86], [-5.11, 8.12, 15.86], [-5.11, 7.22, 17.11], [-3.84, 9.93, 17.14], [-3.84, 9.02, 18.45], [-5.11, 8.14, 18.45], [-5.11, 7.03, 19.46], [-3.83, 9.99, 19.68], [-7.66, 7.03, 7.16], [-6.38, 6.38, 6.94], [-6.38, 5.41, 8.17], [-5.11, 11.76, 8.18], [-5.11, 10.83, 9.51], [-6.38, 6.32, 9.49], [-6.38, 5.42, 10.76], [-5.11, 11.73, 10.76], [-7.66, 7.22, 12.04], [-6.38, 6.32, 12.04], [-6.38, 5.42, 13.31], [-5.11, 11.73, 13.31], [-5.11, 10.83, 14.59], [-6.38, 6.32, 14.59], [-6.38, 5.42, 15.86], [-5.11, 11.73, 15.86], [-5.11, 10.83, 17.11], [-6.38, 6.32, 17.13], [-6.38, 5.42, 18.44], [-5.11, 11.75, 18.44], [-5.11, 10.65, 19.45], [-6.39, 6.37, 19.68], [-2.55, 7.03, 7.16], [-1.28, 6.38, 6.94], [-1.28, 5.41, 8.17], [-2.55, 4.53, 8.18], [-2.55, 3.61, 9.51], [-1.28, 6.32, 9.49], [-1.28, 5.42, 10.76], [-2.55, 4.51, 10.76], [-2.55, 7.22, 12.04], [-1.28, 6.32, 12.04], [-1.28, 5.42, 13.31], [-2.55, 4.51, 13.31], [-2.55, 3.61, 14.59], [-1.28, 6.32, 14.59], [-1.28, 5.42, 15.86], [-2.55, 4.51, 15.86], [-2.56, 3.6, 17.11], [-1.28, 6.32, 17.13], [-1.28, 5.42, 18.45], [-2.56, 4.54, 18.44], [-2.56, 3.43, 19.46], [-1.28, 6.38, 19.68], [-2.55, 10.64, 7.16], [-3.83, 2.76, 6.94], [-1.28, 9.02, 8.17], [-2.55, 8.14, 8.18], [-2.55, 7.22, 9.51], [-1.28, 9.93, 9.49], [-1.28, 9.03, 10.76], [-2.55, 8.12, 10.76], [-5.11, 3.61, 12.04], [-1.28, 9.93, 12.04], [-1.28, 9.03, 13.31], [-2.55, 8.12, 13.31], [-2.55, 7.22, 14.59], [-3.83, 2.71, 14.59], [-1.28, 9.03, 15.86], [-2.55, 8.12, 15.86], [-2.56, 7.21, 17.11], [-1.28, 9.93, 17.13], [-1.28, 9.03, 18.45], [-2.55, 8.14, 18.44], [-2.55, 7.04, 19.46], [-3.83, 2.77, 19.68], [-0.0, 3.42, 7.16], [-8.94, 9.99, 6.94], [-8.94, 9.02, 8.17], [-0.0, 0.92, 8.18], [-7.66, 14.44, 9.51], [-8.94, 9.93, 9.49], [-8.94, 9.03, 10.76], [0.0, 0.9, 10.76], [0.0, 3.61, 12.04], [-8.94, 9.93, 12.04], [-8.94, 9.03, 13.31], [0.0, 0.9, 13.31], [-7.66, 14.44, 14.59], [-8.94, 9.93, 14.59], [-8.94, 9.03, 15.86], [0.0, 0.9, 15.86], [-10.21, 7.22, 17.11], [-8.94, 9.92, 17.13], [-8.94, 9.03, 18.45], [0.0, 0.93, 18.44], [-7.66, 14.26, 19.46], [-8.93, 9.99, 19.68], [-0.0, 7.03, 7.16], [1.28, 6.38, 6.94], [1.28, 5.41, 8.17], [-0.0, 4.53, 8.18], [0.0, 3.61, 9.51], [1.28, 6.32, 9.49], [1.28, 5.42, 10.76], [0.0, 4.51, 10.76], [0.0, 7.22, 12.04], [1.28, 6.32, 12.04], [1.28, 5.42, 13.31], [0.0, 4.51, 13.31], [0.0, 3.61, 14.59], [1.28, 6.32, 14.59], [1.28, 5.42, 15.86], [0.0, 4.51, 15.86], [-0.0, 3.6, 17.11], [1.28, 6.32, 17.13], [1.27, 5.42, 18.45], [0.0, 4.54, 18.44], [-0.0, 3.43, 19.46], [1.27, 6.38, 19.68], [-2.55, 3.42, 7.16], [-1.28, 2.76, 6.94], [-1.28, 1.8, 8.17], [-0.0, 8.14, 8.18], [0.0, 7.22, 9.51], [-1.28, 2.71, 9.49], [-1.28, 1.81, 10.76], [0.0, 8.12, 10.76], [-2.55, 3.61, 12.04], [-1.28, 2.71, 12.04], [-1.28, 1.81, 13.31], [0.0, 8.12, 13.31], [0.0, 7.22, 14.59], [-1.28, 2.71, 14.59], [-1.28, 1.81, 15.86], [0.0, 8.12, 15.86], [0.0, 7.21, 17.11], [-1.28, 2.71, 17.13], [-1.28, 1.81, 18.45], [-0.0, 8.14, 18.44], [-0.01, 7.04, 19.46], [-1.28, 2.76, 19.68], [-2.57, 3.41, 33.38], [-3.85, 4.96, 31.72], [-1.29, 4.45, 31.26], [-2.57, 5.99, 29.61], [-2.58, 3.39, 26.59], [-3.86, 4.95, 24.95], [-1.29, 4.44, 24.52], [-2.57, 5.96, 22.85], [-5.13, 6.5, 33.38], [-6.4, 8.05, 31.72], [-3.84, 7.54, 31.26], [-5.13, 9.08, 29.61], [-5.12, 6.5, 26.6], [-6.38, 8.07, 24.96], [-3.83, 7.53, 24.5], [-5.12, 9.04, 22.83], [-7.68, 9.6, 33.38], [1.26, 3.92, 31.72], [-6.39, 10.64, 31.26], [-7.68, 12.18, 29.61], [-7.67, 9.61, 26.6], [1.31, 3.95, 24.94], [-6.38, 10.62, 24.46], [-7.68, 12.14, 22.78], [-0.02, 5.47, 33.38], [-1.29, 7.02, 31.72], [1.27, 6.51, 31.26], [-0.02, 8.05, 29.61], [-0.0, 5.49, 26.58], [-1.25, 7.04, 24.91], [1.26, 6.5, 24.42], [-0.02, 8.06, 22.76], [-2.57, 8.57, 33.38], [-3.85, 10.11, 31.72], [-1.29, 9.61, 31.26], [-5.13, 3.92, 29.61], [-2.55, 8.57, 26.57], [-3.84, 10.11, 24.92], [-1.3, 9.6, 24.43], [-5.13, 3.97, 22.81], [-5.13, 11.66, 33.38], [-6.4, 13.21, 31.72], [-6.39, 5.48, 31.26], [-7.68, 7.02, 29.61], [-5.12, 11.66, 26.58], [-6.43, 13.18, 24.92], [-6.41, 5.48, 24.49], [-7.67, 7.06, 22.86], [-0.02, 0.31, 33.38], [-1.29, 1.86, 31.72], [-8.94, 8.57, 31.26], [-0.02, 2.89, 29.61], [-0.03, 0.3, 26.57], [-1.34, 1.83, 24.92], [-8.96, 8.57, 24.52], [-0.01, 2.91, 22.87]], "relaxed_positions_A": [[-7.66, 10.64, 7.16], [-6.38, 9.99, 6.94], [-6.38, 9.02, 8.17], [-7.66, 8.14, 8.18], [-7.66, 7.22, 9.51], [-6.38, 9.93, 9.49], [-6.38, 9.03, 10.76], [-7.66, 8.12, 10.76], [-7.66, 10.83, 12.04], [-6.38, 9.93, 12.04], [-6.38, 9.03, 13.31], [-7.66, 8.12, 13.31], [-7.66, 7.22, 14.59], [-6.38, 9.93, 14.59], [-6.38, 9.03, 15.86], [-7.66, 8.12, 15.86], [-7.66, 7.21, 17.12], [-6.38, 9.93, 17.14], [-6.38, 9.01, 18.47], [-7.66, 8.13, 18.44], [-7.66, 7.03, 19.48], [-6.38, 9.98, 19.68], [-7.66, 14.25, 7.16], [-8.94, 6.38, 6.94], [-6.38, 12.63, 8.17], [-7.66, 11.76, 8.18], [-7.66, 10.83, 9.51], [-6.38, 13.54, 9.49], [-6.38, 12.64, 10.76], [-7.66, 11.73, 10.76], [-10.21, 7.22, 12.04], [-6.38, 13.54, 12.04], [-6.38, 12.64, 13.31], [-7.66, 11.73, 13.31], [-7.66, 10.83, 14.59], [-8.94, 6.32, 14.59], [-6.38, 12.64, 15.86], [-7.66, 11.73, 15.86], [-7.66, 10.82, 17.12], [-6.38, 13.53, 17.14], [-6.38, 12.62, 18.47], [-7.66, 11.74, 18.44], [-7.66, 10.64, 19.48], [-8.94, 6.36, 19.68], [-5.11, 7.03, 7.16], [-3.83, 6.38, 6.94], [-3.83, 5.41, 8.17], [-5.11, 4.53, 8.18], [-2.55, 10.83, 9.51], [-3.83, 6.32, 9.49], [-3.83, 5.42, 10.76], [-5.11, 4.51, 10.76], [-5.11, 7.22, 12.04], [-3.83, 6.32, 12.04], [-3.83, 5.42, 13.31], [-5.11, 4.51, 13.31], [-5.11, 3.61, 14.59], [-3.83, 6.32, 14.59], [-3.83, 5.42, 15.86], [-5.11, 4.51, 15.86], [-2.55, 10.82, 17.13], [-3.83, 6.31, 17.13], [-3.83, 5.4, 18.47], [-5.11, 4.52, 18.45], [-2.55, 10.64, 19.48], [-3.83, 6.36, 19.68], [-5.11, 10.64, 7.16], [-3.83, 9.99, 6.94], [-3.83, 9.02, 8.17], [-5.11, 8.14, 8.18], [-5.11, 7.22, 9.51], [-3.83, 9.93, 9.49], [-3.83, 9.03, 10.76], [-5.11, 8.12, 10.76], [-5.11, 10.83, 12.04], [-3.83, 9.93, 12.04], [-3.83, 9.03, 13.31], [-5.11, 8.12, 13.31], [-5.11, 7.22, 14.59], [-3.83, 9.93, 14.59], [-3.83, 9.03, 15.86], [-5.11, 8.12, 15.86], [-5.11, 7.21, 17.12], [-3.83, 9.92, 17.14], [-3.83, 9.01, 18.47], [-5.11, 8.13, 18.44], [-5.11, 7.03, 19.48], [-3.83, 9.97, 19.68], [-7.66, 7.03, 7.16], [-6.38, 6.38, 6.94], [-6.38, 5.41, 8.17], [-5.11, 11.76, 8.18], [-5.11, 10.83, 9.51], [-6.38, 6.32, 9.49], [-6.38, 5.42, 10.76], [-5.11, 11.73, 10.76], [-7.66, 7.22, 12.04], [-6.38, 6.32, 12.04], [-6.38, 5.42, 13.31], [-5.11, 11.73, 13.31], [-5.11, 10.83, 14.59], [-6.38, 6.32, 14.59], [-6.38, 5.42, 15.86], [-5.11, 11.73, 15.86], [-5.1, 10.82, 17.12], [-6.39, 6.31, 17.13], [-6.38, 5.4, 18.47], [-5.11, 11.74, 18.44], [-5.11, 10.64, 19.47], [-6.38, 6.36, 19.68], [-2.55, 7.03, 7.16], [-1.28, 6.38, 6.94], [-1.28, 5.41, 8.17], [-2.55, 4.53, 8.18], [-2.55, 3.61, 9.51], [-1.28, 6.32, 9.49], [-1.28, 5.42, 10.76], [-2.55, 4.51, 10.76], [-2.55, 7.22, 12.04], [-1.28, 6.32, 12.04], [-1.28, 5.42, 13.31], [-2.55, 4.51, 13.31], [-2.55, 3.61, 14.59], [-1.28, 6.32, 14.59], [-1.28, 5.42, 15.86], [-2.55, 4.51, 15.86], [-2.56, 3.6, 17.12], [-1.27, 6.31, 17.14], [-1.28, 5.4, 18.47], [-2.55, 4.52, 18.45], [-2.55, 3.42, 19.47], [-1.28, 6.36, 19.68], [-2.55, 10.64, 7.16], [-3.83, 2.76, 6.94], [-1.28, 9.02, 8.17], [-2.55, 8.14, 8.18], [-2.55, 7.22, 9.51], [-1.28, 9.93, 9.49], [-1.28, 9.03, 10.76], [-2.55, 8.12, 10.76], [-5.11, 3.61, 12.04], [-1.28, 9.93, 12.04], [-1.28, 9.03, 13.31], [-2.55, 8.12, 13.31], [-2.55, 7.22, 14.59], [-3.83, 2.71, 14.59], [-1.28, 9.03, 15.86], [-2.55, 8.12, 15.86], [-2.55, 7.21, 17.12], [-1.28, 9.92, 17.14], [-1.28, 9.01, 18.47], [-2.55, 8.13, 18.44], [-2.55, 7.03, 19.48], [-3.83, 2.75, 19.69], [-0.0, 3.42, 7.16], [-8.94, 9.99, 6.94], [-8.94, 9.02, 8.17], [-0.0, 0.92, 8.18], [-7.66, 14.44, 9.51], [-8.94, 9.93, 9.49], [-8.94, 9.03, 10.76], [0.0, 0.9, 10.76], [0.0, 3.61, 12.04], [-8.94, 9.93, 12.04], [-8.94, 9.03, 13.31], [0.0, 0.9, 13.31], [-7.66, 14.44, 14.59], [-8.94, 9.93, 14.59], [-8.94, 9.03, 15.86], [0.0, 0.9, 15.86], [-10.21, 7.21, 17.12], [-8.94, 9.92, 17.13], [-8.94, 9.01, 18.46], [-0.0, 0.91, 18.45], [-7.66, 14.25, 19.48], [-8.94, 9.97, 19.68], [-0.0, 7.03, 7.16], [1.28, 6.38, 6.94], [1.28, 5.41, 8.17], [-0.0, 4.53, 8.18], [0.0, 3.61, 9.51], [1.28, 6.32, 9.49], [1.28, 5.42, 10.76], [0.0, 4.51, 10.76], [0.0, 7.22, 12.04], [1.28, 6.32, 12.04], [1.28, 5.42, 13.31], [0.0, 4.51, 13.31], [0.0, 3.61, 14.59], [1.28, 6.32, 14.59], [1.28, 5.42, 15.86], [0.0, 4.51, 15.86], [-0.0, 3.6, 17.12], [1.28, 6.31, 17.14], [1.28, 5.4, 18.47], [0.0, 4.52, 18.44], [-0.0, 3.42, 19.47], [1.28, 6.36, 19.69], [-2.55, 3.42, 7.16], [-1.28, 2.76, 6.94], [-1.28, 1.8, 8.17], [-0.0, 8.14, 8.18], [0.0, 7.22, 9.51], [-1.28, 2.71, 9.49], [-1.28, 1.81, 10.76], [0.0, 8.12, 10.76], [-2.55, 3.61, 12.04], [-1.28, 2.71, 12.04], [-1.28, 1.81, 13.31], [0.0, 8.12, 13.31], [0.0, 7.22, 14.59], [-1.28, 2.71, 14.59], [-1.28, 1.81, 15.86], [0.0, 8.12, 15.86], [0.0, 7.21, 17.13], [-1.28, 2.7, 17.13], [-1.28, 1.79, 18.47], [-0.0, 8.13, 18.45], [0.0, 7.03, 19.49], [-1.28, 2.75, 19.68], [-2.56, 3.42, 33.62], [-3.84, 4.97, 31.97], [-1.28, 4.46, 31.51], [-2.56, 6.0, 29.86], [-2.55, 3.43, 26.73], [-3.85, 4.96, 25.11], [-1.26, 4.45, 24.66], [-2.56, 5.95, 23.01], [-5.12, 6.51, 33.62], [-6.39, 8.06, 31.97], [-3.83, 7.55, 31.51], [-5.12, 9.09, 29.86], [-5.12, 6.51, 26.72], [-6.36, 8.08, 25.1], [-3.79, 7.55, 24.63], [-5.11, 9.03, 22.97], [-7.67, 9.61, 33.62], [1.27, 3.94, 31.97], [-6.38, 10.65, 31.51], [-7.67, 12.19, 29.86], [-7.67, 9.59, 26.72], [1.32, 3.96, 25.1], [-6.35, 10.65, 24.6], [-7.67, 12.15, 22.95], [-0.01, 5.48, 33.62], [-1.28, 7.03, 31.97], [1.28, 6.52, 31.51], [-0.01, 8.06, 29.86], [-0.01, 5.46, 26.73], [-1.25, 7.04, 25.09], [1.27, 6.51, 24.58], [-0.0, 8.08, 22.96], [-2.56, 8.58, 33.62], [-3.84, 10.13, 31.97], [-1.28, 9.62, 31.51], [-5.12, 3.93, 29.86], [-2.56, 8.56, 26.73], [-3.84, 10.11, 25.09], [-1.32, 9.59, 24.6], [-5.1, 3.99, 22.98], [-5.12, 11.67, 33.62], [-6.39, 13.22, 31.97], [-6.38, 5.49, 31.51], [-7.67, 7.03, 29.86], [-5.11, 11.68, 26.73], [-6.43, 13.19, 25.09], [-6.44, 5.47, 24.62], [-7.66, 7.08, 23.01], [-0.01, 0.32, 33.62], [-1.28, 1.87, 31.97], [-8.93, 8.58, 31.51], [-0.01, 2.9, 29.86], [0.0, 0.34, 26.73], [-1.33, 1.85, 25.1], [-8.96, 8.57, 24.64], [-0.0, 2.91, 23.03]], "largest_force_eV_per_A": 0.237}, "notes_on_the_results": {"known_limit": "Against measurements of liquid metals on crystals with a gap, this method's works of separation did worse than predicting no change. They are those of ideal, clean faces, and can be many times the measured ones, above all on diamond, SiC and nitrides. Our DFT code often warns that a k-mesh, which is shifted off Γ, lacks the crystal's symmetry. For 107 bulk crystals with that warning, the HSE06 gaps were within 0.1 eV of VASP's. Its effect on the slabs is untested. "}, "run_times": ["structure search with the learned potential PET-MAD and D3 (276 atoms): 952 s on 16 vCPUs (AMD EPYC).", "r²SCAN+rVV10 potentials and edges of a bulk crystal in our DFT code (2 atoms): 5 s on 16 vCPUs (AMD EPYC).", "HSE06 band edges of a bulk crystal in our DFT code (2 atoms): 6 s on 16 vCPUs (AMD EPYC).", "r²SCAN+rVV10 relaxation of a slab in our DFT code, 3 runs (56 to 276 atoms): 74 to 2,009 s each on 16 vCPUs (Intel Xeon).", "r²SCAN+rVV10 single point of a slab in our DFT code, 3 runs (56 to 276 atoms): 56 to 806 s each on 16 vCPUs (Intel Xeon)."]}